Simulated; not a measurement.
{"formula": "K(O2)4", "space_group": "P1", "property": "orbital make-up of the electronic states", "method": {"name": "r²SCAN+rVV10, with Löwdin's projections of the states", "program": "our DFT code", "known_error": "In our tests on 61 crystals, our DFT code and VASP agreed within 0.05 eV on a centre and 1 point on a share nine times in ten, but another choice of orbitals often changes a share by 10 to 60% of itself, and typically moves a centre by 0.1 eV, or by 0.3 for an early metal's d and 0.7 for a metal's p."}, "notes": ["Our DFT code projects the states on free atoms' orbitals, made orthogonal by Löwdin's method, and our own script averages over energy, so counts and shares are approximate.", "A shell's centre is the mean energy of the middle 80% of its filled states, over all its element's atoms, and its marks are the means around their 10% and 90% points. Its count includes its share of the bonds, so a formally empty shell has one too.", "What a shell has below the lowest energy that is counted, as in the 2s bands of N, O and F, is left out, so its count can be short.", "Energies are from the valence-band top, and states are counted down to −12 eV, or −17 for K 3p. A shell may have gaps between its marks, so its centre is a mean and needn't be a level. Weight in a distant band can pull a mark far out, and the centre too.", "The shares of the highest filled and the lowest empty state are means over any states that are degenerate with them. Those within 0.3 eV can differ, since a flatter band nearby can outweigh that state.", "The rest of the states lies in shells that aren't named, such as most elements' outer s, or in no orbital, as between the atoms. Most metals' empty p shells aren't projected on, so their neighbours' counts and shares take in part of that weight.", "The remaining notes are on the crystal's structure and ground state.", "A non-collinear magnetic order, of which none was calculated, may be lower.", "Where the moments lie on non-metals, the gap in r²SCAN+rVV10 can be far narrower than a hybrid functional's.", "r²SCAN+rVV10 can choose the wrong magnetic order, or give one to a crystal that really has none."], "caution": "The crystal's structure or ground state is in some doubt; see the notes after the results.", "structure": {"cell": {"a": 5.247, "b": 5.478, "c": 5.48, "alpha": 90.36, "beta": 105.13, "gamma": 113.7}, "sites": [["K", "1a", 0, 0, 0], ["O", "1a", 0.0076, 0.5756, 0.2992], ["O", "1a", 0.1746, 0.4848, 0.4103], ["O", "1a", 0.2762, 0.0077, 0.6249], ["O", "1a", 0.4386, 0.9079, 0.7439], ["O", "1a", 0.5594, 0.1016, 0.2644], ["O", "1a", 0.7264, 0.005, 0.3822], ["O", "1a", 0.7428, 0.5084, 0.6662], ["O", "1a", 0.9191, 0.428, 0.7923]], "relaxed_in": "r²SCAN+rVV10", "starting_structure": "a guess, made by putting other elements into another crystal's structure, and relaxing or resizing it with learned potentials"}, "values": {"filled_shells": {"K 3p": {"electrons_per_atom": 6.0, "centre_eV": -13.82, "lower_mark_eV": -14.1, "upper_mark_eV": -13.6}, "O 2p": {"electrons_per_atom": 3.9, "centre_eV": -6.29, "lower_mark_eV": -9.3, "upper_mark_eV": -1.7}}, "shares_within_0.3_eV_of_the_valence_band_top_percent": {"O 2p": 98, "the rest": 2}, "shares_within_0.3_eV_of_the_conduction_band_bottom_percent": {"O 2p": 98, "the rest": 2}, "shares_of_the_highest_filled_state_percent": {"O 2p": 98, "the rest": 2}, "shares_of_the_lowest_empty_state_percent": {"O 2p": 97, "the rest": 3}, "other_spins_edge_below_the_valence_band_top_eV": 1.1, "other_spins_edge_above_the_conduction_band_bottom_eV": 0.16, "top_and_bottom_have_opposite_spins": false}, "ground_state": {"method": "r²SCAN+rVV10", "program": "our DFT code", "energy_above_hull_meV_per_atom": 17, "magnetic_order": "ferrimagnetic", "kind_of_order_is_decided_in_this_method": false}, "notes_on_the_results": {"notes": ["The highest energy at which K 3p holds most of the states is −13.56 eV, and the next band begins 3.70 eV above that.", "The remaining notes are on the crystal's structure and ground state.", "The crystal's relaxation began in space group C2/m with 9 atoms in the primitive cell, and didn't keep that symmetry.", "Started from a learned potential's guess instead, DFT relaxes the crystal into another form, with space group Cmmm and 14.21 Å³ per atom, which is 14 meV per atom lower, and which the energy above the hull doesn't count."]}, "run_times": {"this_property": ["Our DFT code, r²SCAN+rVV10 single point with density of states (9 atoms, 252 k-points, 1,452-point k-mesh for the density of states, spin-polarised): 2.2 min on 16 vCPUs (Intel Xeon)."]}}